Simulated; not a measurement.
{"film": "amorphous InGaZnO₄ of low density (5.24 g/cm³)", "defect": "an added O₂ molecule", "series": "O₂ molecules in amorphous InGaZnO₄ of low density (5.24 g/cm³), from site to site", "method": "Plane-wave PAW DFT in our DFT code, at the one k-point (¼, ¼, ¼) and at the film's own fixed lattice. r²SCAN found the structures, with the middle of a smooth cutoff at 330 eV in the searches and then at 540 eV. HSE06, DD-PBE0 and HISS are single points at those structures, at 510 eV. DD-PBE0 has 1/ε∞ = 0.307 of exact exchange, by the film's calculated ε∞, and HISS is a double range-separated hybrid. An even number of electrons was relaxed without spin, and then tested for a lower magnetic state in r²SCAN, but not in the hybrids. \"HSE06, relaxed\" is no single point, but has each structure converged again in HSE06. At each charge DFT relaxed starting structures about the site. Where a first round of those gave a form of the wanted sort, with an even number of electrons, a learned potential proposed more. The lowest form of that sort was taken, which needn't be the lowest in the cell. Where hops were searched, it then settled, step by step, into any lower minimum that it reaches with its charge kept, either over less than 0.2 eV or, if that minimum is no hop away, by a way no higher than its lowest hop. The film wasn't annealed about it. The two added O stay bonded: as a molecule at 0, a superoxide at −1 and a peroxide at −2. Unlike other even forms, the molecule was relaxed with spin, as a triplet, and has to keep at least 1.4 of its spin of 2 on its own atoms. Two separate added O may lie lower, and so may the charge −4, as two oxide ions. The first starts lay within about 3.5 Å of the chosen O, and were followed wherever they relaxed to. No dispersion correction was added, which would lower a molecule's energy in the film. Its turning and rattling are treated as harmonic vibrations, which is crude in a wide void. A hop moves the defect by over 1.5 Å, or changes which anions are bonded to each other. It keeps its charge all the way, and in r²SCAN has a barrier back of at least 0.15 eV. Ways on which the charge leaves for a band weren't aimed at, and don't count. A hop may only cross the void that it's in, and leaving that can take several times as much, so the lowest doesn't show how mobile it is. It starts beside its cell's widest void, so the barriers to leaving that are probably higher than those between narrower places. Only the triplet's moves to other voids were aimed at, and at most sites only to those in which the molecule has at least 1.6 of its spin. That shuts out narrow voids, and any where it shares its spin with the film's O. A way counts if it keeps 1.4 at every minimum, though it may have less at a saddle. Splitting, or bonding to the film's O as a singlet, may be easier. A hop's barrier is r²SCAN's highest saddle over the start, with no zero-point energy or correction for images. Where it has several, those within 0.1 eV of that one were tested too, and some lower ones, as where its prefactor is large. Its rate adds the waiting time over any of them that lengthens the wait by a quarter or more in some method. An untested one may still be the slowest. A rate is along that one way, and counts no time in any minimum but the start. A hop's end may fall further. A single hop may be undone, so these aren't the activation energies of diffusion. Climbing-image nudged elastic bands (NEBs) ran towards the likeliest neighbouring minima. A saddle was sought at each hump, and any that converged was relaxed down both sides, until saddles, or NEBs with no hump, joined the two ends, or a few rounds had run. The lowest hops found are given, with each sort of end in turn. Rates are from harmonic transition-state theory with quantum modes and no thermal expansion, times Skodje and Truhlar's tunnelling factor for a parabolic barrier. A prefactor is one saddle's rate divided by exp(−barrier/kT), so it includes the zero-point energy, which the barrier leaves out. Every method's rate has r²SCAN's prefactor, in which any other mode within 15 cm⁻¹ of zero counts as 15. The modes are the whole cell's, at the lower cutoff. Structures and charges are r²SCAN's. A way that was still unjoined after a few rounds of NEBs was dropped, unless those put it under every joined hop, in which case more were run. In, Ga and Zn count as bonded to O, F or N within 2.65, 2.35 and 2.5 Å, and to Cl within 0.35 more. Two anions are bonded within 2.1 Å, or 2.3 with Cl. A metal's count of O leaves out an added O₂. Its bond to O is broken or made if it passes that length by 0.15 Å on both sides.", "film's_making": "The film is modelled by 8 cubic, periodic and stoichiometric cells of 168 atoms, with no surface and no hydrogen of their own. A learned potential cooled each from a melt, at 10 K/ps from 1,900 to 700 K, in a swollen box that it then released, which left it less dense, with wider voids. r²SCAN relaxed the cells to zero pressure, though a cube keeps a shear stress of about 1 GPa, and aged them: it put a vacancy (neutral, and +2) or a proton at each O, or a hydride beside each metal atom, relaxed, undid that and relaxed again, and kept any form that was over 0.04 eV lower with no O–O or metal–metal bond. A wider search can still find lower ones. A sputtered or ALD film isn't made so, and its structure may differ.", "known_errors": "At 14 sites of seven such defects in two compositions, r²SCAN's search was repeated with about twice the starts and paths. Two, of F and Cl in an O's place, found lower starts and hadn't ended. Of the others' 14 lowest barriers, eight stayed within 0.05 eV, and six fell, by 3 to 23%, so a lower hop is often missed. Converged again in cells four times as large, in r²SCAN at the lower cutoff, 13 barriers moved by 0.06 eV (root mean square; 4% of their mean), and one of them by about 20%. Another, which moves 26 atoms, didn't converge there. At the same structures, 94 r²SCAN barriers, none of them O₂'s, differed in VASP by 0.05 eV (root mean square; 4% of their mean), and the oxide ion's by 9%. Against the RPA at the same structures, 131 barriers of F, Cl, N₂ and the oxide ion differed by 8% in r²SCAN, 4% in HSE06, 5% in DD-PBE0 and 14% in HISS (root mean squares, over their mean of 1.3 eV). These defects' prefactors weren't tested, and nor was the harmonic approximation.", "lab_check": "We know of no measured barrier or rate that is surely this defect's, so these values are unchecked.", "cell": {"atoms": "In24 Ga24 Zn24 O96", "side_Å": 13.11, "film's_density_g/cm³": 5.24}, "site": "cell 2, site 76, an O that was chosen beside its cell's widest void", "charges": [{"charge": "0", "start": {"it_is": "a triplet O₂ molecule", "bonds": ["O–O at 1.207 Å"], "its_anions": [{"atom": "O", "its_metals_(and_how_many_O_each_has)": "none", "Bader_charge_e": -0.02, "spin": 0.95}, {"atom": "O", "its_metals_(and_how_many_O_each_has)": "none", "Bader_charge_e": -0.04, "spin": 0.94}]}, "other_charges'_lowest_forms,_with_electrons_at_the_conduction_edge": {"−1": {"away_Å": 0.3, "over_this_start,_with_that_move_but_no_barrier_eV": {"r²SCAN": -0.15, "HSE06": -0.4, "DD-PBE0": -0.89, "HISS": -0.78, "HSE06, relaxed": -0.46}}, "−2": {"away_Å": 0.5, "over_this_start,_with_that_move_but_no_barrier_eV": {"r²SCAN": -0.19, "HSE06": -0.67, "DD-PBE0": -1.69, "HISS": -1.54, "HSE06, relaxed": -0.77}}}, "search": "24 relaxations at neighbouring places, 3 NEBs and 2 saddles, some of which may be the same", "hops": [{"hop": "O₂ moves to another place", "its_move_Å": 6.33, "saddles_on_the_way": 1, "film's_change": {"furthest_move": "O by 6.42 Å", "move_over_0.5_Å": "2 O"}, "saddle": {"its_unstable_mode_moves_most": "O", "bonds": ["O–O at 1.251 Å"], "its_anions": [{"atom": "O", "its_metals_(and_how_many_O_each_has)": "In at 2.30 Å (4 O)", "Bader_charge_e": -0.08, "spin": 0.86}, {"atom": "O", "its_metals_(and_how_many_O_each_has)": "Zn at 2.37 Å (4 O), In at 2.46 Å (4 O)", "Bader_charge_e": -0.21, "spin": 0.71}], "moving_O's_metals": "Zn at 2.37 Å (4 O), In at 2.46 Å (4 O)", "atoms_within_3.5_Å_of_the_moving_O_xyz": "O 0.00 0.00 0.00; O 0.56 -0.66 -0.90; Zn -0.84 1.90 -1.14; In 2.08 -1.05 0.78; O -1.94 0.30 -1.58; O 0.78 1.26 -2.10; Ga -2.22 -1.26 -0.63; O 0.46 -1.74 2.04; O -2.45 -0.60 1.06; O 0.50 2.69 0.09; O -0.90 -2.57 -0.77; O 2.82 0.59 -0.13; In -1.32 -0.55 2.75; Ga 2.07 2.18 -0.90", "imaginary_wavenumber_cm⁻¹": 61}, "end": {"it_is": "a triplet O₂ molecule", "bonds": ["O–O at 1.230 Å"], "its_anions": [{"atom": "O", "its_metals_(and_how_many_O_each_has)": "Zn at 2.42 Å (4 O)", "Bader_charge_e": -0.08, "spin": 0.91}, {"atom": "O", "its_metals_(and_how_many_O_each_has)": "In at 2.55 Å (5 O)", "Bader_charge_e": -0.15, "spin": 0.79}]}, "end_over_the_start_eV": {"r²SCAN": 1.07, "HSE06": 1.32, "DD-PBE0": 1.31, "HISS": 1.33, "HSE06, relaxed": 1.25}, "barrier_eV": {"r²SCAN": 2.54, "HSE06": 2.96, "DD-PBE0": 2.99, "HISS": 3.11, "HSE06, relaxed": 2.93}, "barrier's_range_across_methods": {"eV": 0.57, "percent_of_their_mean": 20}, "zero-point_change_eV": 0.02, "rates": {"100 °C": {"prefactor_THz": 0.078, "log10_of_the_rate_per_second": {"r²SCAN": -23.4, "HSE06": -29.1, "DD-PBE0": -29.5, "HISS": -31.1, "HSE06, relaxed": -28.7}, "range_in_decades": 7.7}, "250 °C": {"prefactor_THz": 0.073, "log10_of_the_rate_per_second": {"r²SCAN": -13.6, "HSE06": -17.7, "DD-PBE0": -18.0, "HISS": -19.1, "HSE06, relaxed": -17.4}, "range_in_decades": 5.5}, "400 °C": {"prefactor_THz": 0.071, "log10_of_the_rate_per_second": {"r²SCAN": -8.1, "HSE06": -11.3, "DD-PBE0": -11.5, "HISS": -12.4, "HSE06, relaxed": -11.1}, "range_in_decades": 4.3}}}], "notes": ["It also shifts to and from a neighbouring place, over less than 0.2 eV and with too low a barrier back to count as a hop.", "In r²SCAN, HSE06, DD-PBE0, HISS and relaxed HSE06, another charge's lowest form lies under the top of every hop that was found, so it may sooner change its charge in a film that has free electrons. Doing so in place may take more."]}], "note_on_the_runs": "A run of rough relaxations has up to four, with the time of all and the steps of the longest.", "run_times": ["rough r²SCAN relaxations of a search, in our DFT code, 6 runs (170 atoms): 934 to 3,940 s each on 8 vCPUs (AMD EPYC, AMD EPYC 9755, Intel Xeon).", "rough r²SCAN bands, with their saddles and descents, in our DFT code, 3 runs (170 atoms): 1,252 to 5,043 s each on 8 vCPUs (Intel Xeon).", "r²SCAN saddle search and single point, in our DFT code (170 atoms): 1,081 s on 16 vCPUs (Intel Xeon).", "single points in HSE06, DD-PBE0, HISS, with the search for lower states, in our DFT code, 2 runs (170 atoms): 280 to 285 s each on one H100.", "HSE06 saddle search and single point, in our DFT code (170 atoms): 132 s on one H100.", "r²SCAN relaxation and single point, in our DFT code (170 atoms): 1,811 s on 16 vCPUs (Intel Xeon).", "HSE06 relaxation and single point, in our DFT code (170 atoms): 89 s on one H100.", "the whole cell's rough r²SCAN force constants, by finite differences, in our DFT code, 2 runs (170 atoms): 355 to 368 s each on one H100."]}